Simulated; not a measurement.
{"property": "local vibrational modes of a defect", "host": "zinc-blende GaAs", "formula": "GaAs", "defect": "N on a site of As paired with Te on a site of As", "symbol": "N_As–Te_As", "charge": "+1", "space_group_of_the_host": "F-43m", "series": ["Local modes of N on a site of As paired with another defect, in zinc-blende GaAs", "Local modes of N_As–Te_As in zinc-blende GaAs, by charge", "Local modes of N_As–Te_As(+1) across hosts"], "method": "Every value is calculated by DFT, and not measured, in the plane-wave PAW program VASP 6.6.1, and is in the meta-GGA r²SCAN unless it's under another method's name. The cell has 64 sites, on the lattice of r²SCAN in our DFT code, with a shifted 2×2×2 k-mesh, a cutoff of 500 eV and the PAW files As_GW, Ga_d_GW, N_GW_new and Te_GW. Its charge has a uniform background, and its forces no correction for that. Each run began with a rough one in PBEsol, from neutral atoms, whose mismatch in charge can set off a BRMIX warning there. The form and spin that it starts from were the lowest at this charge in HSE06, in a search of many sites, shapes and spins in our DFT code, on an earlier build, in which this charge is stable for some Fermi levels. That leaves out states whose carrier spreads into the host's bands. Such a search misses a lower form in about 4% of cases. r²SCAN relaxed that start, and moved the light atom (N#1) by ±0.02 Å along three axes. The other force constants began as the perfect supercell's in r²SCAN, with guessed springs for new bonds. Those that a local mode needs were then calculated, by further moves along it, until at least 95% of it lay along calculated moves. That analysis is by our own code. To compare methods, r²SCAN, the screened hybrid HSE06 and the GGAs PBEsol and RPBE were each set to relax the defect in a cell of 64 sites with one k-point, and to move it there along the highest of those modes, up to three (only the highest of a degenerate set), allowing for a small change in their shape. All keep that one lattice. Each method's own would change its values. There is no dispersion term, spin–orbit coupling, temperature or zero-point expansion of the lattice.", "lab_check": "For modes of heavier atoms, r²SCAN passed a check against 45 measured lines in semiconductors, with none in an oxide. It found no mode for one. Its harmonic values of the rest were 2.0% off on average and 9% at worst, and its changes between defects in one host were 8% off, with the right sign in 269 of the 270 that were over 3%. HSE06 was about 2% off, and PBEsol and RPBE 3 to 4% too low. Over both H and heavier atoms, 45 isotope shifts were 4.6% off. Most of the measured lines were read in abstracts, reviews and tables, and no mode in a gap of the host's bands was among them.", "known_error": "No larger cell was tried in this host. In silicon, a cell of this size with this k-mesh mostly gave wavenumbers up to 3% lower than one of 216 sites, and another structure for H beside Pt or Ag. Harder PAW files at 950 eV changed 115 defects' modes by 0.5% on average and 7% at most. Moving every atom changed three defects' by at most 0.2%. A mode near a band's edge can count as local in one cell and not in another, and one can be missed if it's weakly localised, above all in a gap, or if it lies mostly on a displaced neighbour. Under 1,000 cm⁻¹ HSE06's values, which come from its forces, are now and then rough. ", "definitions": "A local mode here lies outside the perfect crystal's phonon bands (over 1% above their top, or in a gap and 2.5% clear of them), and has at least 30% of its kinetic energy on the light atoms and their neighbours. The defect's other atoms may have modes of their own, which are given apart, and only where they were calculated and lie over 2% above the bands. The point group is that of the atoms within about 3 Å of the defect, to 0.05 Å. Modes that it makes degenerate are given as one, at their mean, since the cell's shape and its k-points can split them, and can lower the point group too. Wavenumbers are harmonic unless they're called anharmonic, and are for each element's commonest isotope. Whether a mode shows in infrared absorption or Raman scattering isn't calculated. A light atom's force constants and own wavenumbers are with every other atom held, along its three principal axes, and aren't lines of a spectrum. Its quartiles are those of the wavenumbers among which its kinetic energy along that axis is shared once all atoms move. Inside the host's bands these are rough, since they rest mostly on the perfect crystal's force constants, and are no sharp lines. A small v is a vacancy.", "structure_in_r²SCAN": {"shape": "One N lies on a 4-fold site of As, with 4 Ga at 2.03 to 2.09 Å. One Te lies on a 4-fold site of As, with 4 Ga at 2.67 to 2.74 Å. Those two atoms are 3.98 Å apart.", "point_group": "Cs", "atoms_Å": {"N#1": "0.000 0.000 0.000", "Ga#2": "-1.105 1.105 1.301", "Ga#3": "1.208 -1.208 1.204", "Ga#4": "-1.222 -1.190 -1.208", "Ga#5": "1.190 1.222 -1.208", "Te#6": "-2.813 2.813 0.007"}, "largest_force_left_eV/Å": 0.005}, "electrons_in_r²SCAN": {"net_spin_μB": 0, "least_gap_within_one_spin_at_the_k_point_eV": 1.34, "energies_of_other_net_spins_above_it_unrelaxed_with_64_sites_and_one_k_point_eV": {"2 μB": 1.3}}, "top_of_the_host's_phonon_bands_in_r²SCAN": "285 cm⁻¹, from the force constants of a perfect cell of 216 sites. Those lack the long-range field of the longest longitudinal optical waves, which may lie higher, or in a gap. Without that field a gap among the optical bands can also close, and a mode in it then isn't listed.", "local_modes": [{"r²SCAN_wavenumber_cm⁻¹": 483, "degeneracy": 1, "lies": "69% above the host's phonon bands", "motion": "It mainly stretches Ga#2–N#1.", "shares_of_its_kinetic_energy": {"N#1": 0.94, "Ga#2": 0.04}, "moves_for_a_longest_of_1": {"N#1": "0.50 -0.50 -0.71", "Ga#2": "-0.05 0.05 0.07"}, "changes_of_bonds_with_those_moves": {"N#1–Ga#2": 1.09, "N#1–Ga#3": -0.18, "N#1–Ga#4": -0.42, "N#1–Ga#5": -0.42}, "direction_of_N#1's_move": "10° from a ⟨111⟩ direction", "isotopes_in_r²SCAN": [{"change": "¹⁵N in place of ¹⁴N at N#1", "wavenumber_cm⁻¹": 468, "shift_cm⁻¹": -15.3}], "by_method_with_64_sites_and_one_k_point_cm⁻¹": {"r²SCAN": 490, "HSE06": 496, "PBEsol": 478, "RPBE": 480}, "methods'_range_as_%_of_their_mean": 3.7}, {"r²SCAN_wavenumber_cm⁻¹": 444, "degeneracy": 1, "lies": "56% above the host's phonon bands", "shares_of_its_kinetic_energy": {"N#1": 0.94}, "moves_for_a_longest_of_1": {"N#1": "-0.71 -0.71 0.00", "Ga#4": "0.04 0.04 0.01", "Ga#5": "0.04 0.04 -0.01"}, "changes_of_bonds_with_those_moves": {"N#1–Ga#4": -0.87, "N#1–Ga#5": 0.87}, "direction_of_N#1's_move": "0° from a ⟨110⟩ direction", "isotopes_in_r²SCAN": [{"change": "¹⁵N in place of ¹⁴N at N#1", "wavenumber_cm⁻¹": 430, "shift_cm⁻¹": -14.1}], "by_method_with_64_sites_and_one_k_point_cm⁻¹": {"r²SCAN": 449, "HSE06": 455, "PBEsol": 440, "RPBE": 447}, "methods'_range_as_%_of_their_mean": 3.5}, {"r²SCAN_wavenumber_cm⁻¹": 440, "degeneracy": 1, "lies": "54% above the host's phonon bands", "shares_of_its_kinetic_energy": {"N#1": 0.94, "Ga#3": 0.02}, "moves_for_a_longest_of_1": {"N#1": "-0.50 0.50 -0.71", "Ga#3": "0.04 -0.04 0.04"}, "changes_of_bonds_with_those_moves": {"N#1–Ga#3": 1.05, "N#1–Ga#4": -0.44, "N#1–Ga#5": -0.44}, "direction_of_N#1's_move": "10° from a ⟨111⟩ direction", "isotopes_in_r²SCAN": [{"change": "¹⁵N in place of ¹⁴N at N#1", "wavenumber_cm⁻¹": 426, "shift_cm⁻¹": -14.0}], "by_method_with_64_sites_and_one_k_point_cm⁻¹": {"r²SCAN": 435, "HSE06": 443, "PBEsol": 424, "RPBE": 428}, "methods'_range_as_%_of_their_mean": 4.5}], "light_atoms_in_r²SCAN": [{"atom": "N#1", "neighbours_Å": {"Ga#2": 2.033, "Ga#3": 2.09, "Ga#4": 2.09, "Ga#5": 2.09}, "principal_axes": [{"axis": "-0.50 0.50 0.71", "force_constant_eV/Å²": 11.3, "own_wavenumber_cm⁻¹": 469, "quartiles_cm⁻¹": [480, 480, 480]}, {"axis": "0.71 0.71 0.00", "force_constant_eV/Å²": 9.65, "own_wavenumber_cm⁻¹": 433, "quartiles_cm⁻¹": [440, 440, 440]}, {"axis": "0.50 -0.50 0.71", "force_constant_eV/Å²": 9.49, "own_wavenumber_cm⁻¹": 429, "quartiles_cm⁻¹": [440, 440, 440]}]}], "bonds_by_method_with_64_sites_and_one_k_point_Å": {"mean from N#1 to Ga#2, Ga#3, Ga#4 and Ga#5": {"r²SCAN": 2.075, "HSE06": 2.068, "PBEsol": 2.065, "RPBE": 2.074}}, "host_crystal": {"primitive_cell_Å": ["2.8340 -2.8341 0.0000", "-2.8340 0.0000 -2.8340", "2.8340 2.8341 0.0000"], "supercell_matrices": {"64 sites": [[2, 4, 2], [2, 0, 2], [2, 0, -2]]}}, "run_times": ["r²SCAN relaxation, force constants and local modes, in VASP, in the small cell, on a 2×2×2 k-mesh (64 atoms): 2,779 s on 32 vCPUs (Intel Xeon).", "r²SCAN relaxation and displacements, in VASP, in the small cell (64 atoms): 1,393 s on 16 vCPUs (AMD EPYC).", "HSE06 relaxation and displacements, in VASP, in the small cell (64 atoms): 2,397 s on 32 vCPUs (Intel Xeon).", "PBEsol relaxation and displacements, in VASP, in the small cell (64 atoms): 559 s on 16 vCPUs (Intel Xeon).", "RPBE relaxation and displacements, in VASP, in the small cell (64 atoms): 732 s on 16 vCPUs (AMD EPYC).", "r²SCAN single point at another spin, in VASP, in the small cell (64 atoms): 117 s on 32 vCPUs (Intel Xeon)."]}